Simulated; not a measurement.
{"formula": "Cu6GeTaS8", "space_group": "P6_3mc", "property": "Bader charges", "method": {"name": "r²SCAN, with Bader's analysis of the density", "program": "our DFT code", "known_error": "In our tests on over 100 crystals, our DFT code's and VASP's mean charges of an element differed by 0.01 e in the median, and by about 0.3 e at most, in perchlorates, where our DFT code's match a calculation with all the electrons."}, "notes": ["A Bader charge is not an oxidation state: in a salt it's usually smaller, and in an alloy it also counts how the atoms share the space.", "Our own script averages the atoms' charges, and gives any maximum of the density on a bond between two like atoms of a non-metal or metalloid to those atoms.", "Electrons between the atoms, as in an electride, count as an atom's unless the density has a maximum there.", "The values leave out spin–orbit coupling."], "values": {"mean_charges_e": {"Cu": 0.54, "Ge": 1.32, "Ta": 1.86, "S": -0.8}, "mean_basin_volumes_Å3": {"Cu": 13.6, "Ge": 13.6, "Ta": 12.7, "S": 24.4}}, "structure": {"cell": {"a": 7.51, "c": 12.418}, "sites": [["Cu", "6c", 0.1595, 0.8405, 0], ["Cu", "6c", 0.495, 0.505, 0.2455], ["Ge", "2a", 0, 0, 0.2465], ["Ta", "2b", "1/3", "2/3", 0.8741], ["S", "2a", 0, 0, 0.4282], ["S", "2b", "1/3", "2/3", 0.6885], ["S", "6c", 0.1645, 0.8355, 0.1827], ["S", "6c", 0.5004, 0.4996, 0.9353]], "relaxed_in": "r²SCAN", "starting_structure": "a guess, made by putting other elements into another crystal's structure, and relaxing or resizing it with learned potentials"}, "ground_state": {"method": "r²SCAN", "program": "our DFT code", "energy_above_hull_meV_per_atom": 21, "magnetic_order": "none"}, "notes_on_the_results": {"notes": ["The remaining notes are on the crystal's structure and ground state.", "The ground state's Fermi level lies about 0.3 eV below a gap of about 1.0 eV, with 2 holes between them for every 32 atoms."]}, "run_times": {"this_property": ["Our DFT code, r²SCAN single point with Bader charges (32 atoms, 196 k-points): 26 s on 16 vCPUs (AMD EPYC)."]}}